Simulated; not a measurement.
{"formula": "Bi2ZnO4", "space_group": "P4_2/mbc", "property": "lattice thermal conductivity", "of": {"temperature_K": 300}, "method": {"name": "harmonic phonons by finite displacements in r²SCAN", "program": "Our DFT code for the forces and phonopy 4.13 for the interpolation, with our own scripts for the force constants and sums", "known_error": "In our tests of r²SCAN, 11 of 136 crystals with a measured structure had an imaginary mode, and in 7 crystals whose lowest mode was at 20i to 73i cm⁻¹, VASP's lay within 9 cm⁻¹ of it."}, "notes": ["The vibrations are calculated without spin–orbit coupling, which can shift them with such heavy atoms."], "caution": "Some of these results are doubtful; see the notes after them.", "values": {"conductivity_W_per_m_K": null}, "structure": {"cell": {"a": 8.539, "c": 6.209}, "sites": [["Bi", "8h", 0.1602, 0.1709, 0], ["Zn", "4d", 0, 0.5, 0.25], ["O", "8g", 0.1748, 0.6748, 0.25], ["O", "8h", 0.1443, 0.4125, 0]], "relaxed_in": "r²SCAN", "starting_structure": "a guess, made by putting other elements into another crystal's structure, and relaxing or resizing it with learned potentials"}, "ground_state": {"method": "r²SCAN", "program": "our DFT code", "energy_above_hull_meV_per_atom": 49, "magnetic_order": "none"}, "notes_on_the_results": {"notes": ["No conductivity was calculated, since the Boltzmann equation needs every phonon to be real.", "There are imaginary modes at 4 of the 6 wavevectors that were calculated. The lowest calculated mode is 48i cm⁻¹ at X. It has 61% of its kinetic energy on O and 30% on Bi. O moves furthest. So the crystal would distort at 0 K, unless zero-point motion prevents it. Heat can make such a structure stable, which harmonic phonons can't show.", "The remaining notes are on the crystal's structure and ground state.", "Without spin–orbit coupling, a wide gap in r²SCAN of an oxide of Bi is typically within about 10% of the measured edge of absorption."]}, "run_times": {"this_property": ["Our DFT code, r²SCAN single point (28 atoms, 64 k-points): 60 s on 4 vCPUs (Intel Xeon).", "Our DFT code, r²SCAN single point, 57 runs: from 12 s (28 atoms, 64 k-points) to 3.1 min (56 atoms, 32 k-points) on 16 vCPUs, summing to 86 min.", "Our DFT code, r²SCAN DFPT permittivity and Born charges with their ground state (28 atoms, 54 k-points, further k-points of its own for the field's response): 21 s on 16 vCPUs (AMD EPYC).", "phonopy, phonon spectrum and thermal properties from given force constants (28 atoms): 5 s on 4 vCPUs (AMD EPYC).", "phonopy, phonon density of states from given force constants (28 atoms): 2 s on 4 vCPUs (AMD EPYC).", "Together these used 23 vCPU-hours."]}}